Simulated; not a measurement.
{"property": "how strain changes a point defect's energies", "host": "polar orthorhombic HfO2", "formula": "HfO2", "defect": "F on a site of O paired with F on a site of O", "symbol": "F_O–F_O", "method": "Plane-wave PAW DFT, in a supercell of 144 sites with one k-point away from Γ, Gaussian smearing of 0.01 eV and no symmetry, at 0 K and without vibrations, dispersion or spin–orbit coupling. Each charge starts from its own lowest site, structure and spin, which a search of many sites, rebonded shapes and random moves had found in r²SCAN and HSE06, without strain and with an older build. HSE06 relaxed the atoms to 0.005 eV/Å without strain, and to 0.01 at each strain of the series. DD-r²SCAN and r²SCAN each moved the atoms again, without strain. Each method has its own lattice and elastic constants, and its cutoff's middle is 510 eV in HSE06, 570 eV in DD-r²SCAN and 570 eV in r²SCAN. DD-r²SCAN is a dielectric-dependent global hybrid on r²SCAN, whose 21.2% of exact exchange is the inverse of r²SCAN's optical permittivity. Each relaxed cell was searched for lower electronic states. A strained one starts from the unstrained structure and magnetic order, so another form may come lower under strain. Dipoles come from the stress less the perfect supercell's, averaged over the defect's own symmetry. Charged formation energies have Kumagai and Oba's correction, with r²SCAN's static permittivity and its slope in the strain. Their dipoles take the band edge's own slope, in place of the program's estimated offset.", "known_error": "Against measurements, and as a share of their mean size, HSE06 missed the volumes of 12 dopants in Si, Ge, GaAs and diamond by 20% on average, the pressure shifts of 16 levels in Si, Ge, GaAs and InP by 19%, and the traceless dipoles of 6 defects in Si and diamond by 26%, with every clear sign right. Most of those levels' shifts are largely the band's own. No other host was checked, and so no oxide or nitride.", "definitions": "Strain and stress are positive in tension. The conventional cell's a lies along x and its b in the plane of x and y, and tensors are listed as xx, yy, zz, yz, xz and xy. The elastic dipole is minus the formation energy's slope in the strain, with the atoms' chemical potentials fixed. The relaxation volume is that energy's slope in the pressure, where 1 Å³ is 6.24 meV/GPa. It's the crystal's change of volume at a fixed number of sites. An atom's listed neighbours are only its nearest, and may leave out bonds that are over about a tenth longer. A charged defect's values depend on where its electrons go, and have the Fermi level tied to the valence band's top unless they name the conduction band. Where a strain splits either edge, dipoles and slopes take its mean, while the series takes the highest valence state and the lowest conduction one. Under biaxial strain the crystal is a film on the named plane with a free face, and under uniaxial stress a bar along the named direction with free sides, both by linear elasticity. The values hold only for the printed form and its copies under the host's symmetry. Any form on an unlike site or along an unlike bond wasn't strained, though it can lie close in energy and have slopes of the other sign.", "notes": ["At the charge +2: In the search this pair lay above its separated parts at every Fermi level, so it isn't bound, and would last only while they can't move.", "By the search it can also take the charge -2, at which it wasn't strained.", "At a biaxial strain of +2% in HSE06, the charge 0 may have changed its form, as an atom moved 0.70 Å and its energy is 17 meV lower than the stresses account for."], "host_crystal": {"space_group": "Pca2_1", "a_b_c_Å": {"HSE06": [5.245, 5.034, 5.061], "DD-r²SCAN": [5.226, 5.017, 5.043], "r²SCAN": [5.246, 5.03, 5.059]}, "volume_per_atom_Å3": {"HSE06": 11.14, "DD-r²SCAN": 11.02, "r²SCAN": 11.12}, "bulk_modulus_GPa": {"HSE06": 222, "DD-r²SCAN": 235, "r²SCAN": 223}, "elastic_constants_in_HSE06_GPa": {"C11": 384, "C12": 146, "C13": 108, "C22": 425, "C23": 134, "C33": 416, "C44": 100, "C55": 93, "C66": 137}, "band_gap_eV": {"HSE06": 6.09, "DD-r²SCAN": 6.9, "r²SCAN": 4.94}, "gap_under_pressure_meV_per_GPa": {"HSE06": 8.8, "DD-r²SCAN": 11.3, "r²SCAN": 11.1}, "dipole_to_add_per_unit_charge_for_the_conduction_band_in_HSE06_eV": [-0.1, 2.9, 3.4, 0.0, 0.0, 0.0]}, "states": [{"charge": 2, "net_spin_μB": 0, "structure_in_HSE06": {"point_group_within_0.1_Å": "1", "in_words": "One F has 3 Hf at 2.16 to 2.30 Å and 1 O at 2.49 Å, and lies on a site of O, which in the perfect crystal has 3 neighbours at a mean 2.10 Å. One F has 1 Hf at 2.13 Å, 2 Hf at 2.30 Å and 1 O at 2.48 Å, and lies on a site of O, which in the perfect crystal has 3 neighbours at a mean 2.10 Å.", "nearest_atoms_Å": ["F -0.66 0.32 1.24", "F 0.67 -0.31 -1.24", "Hf -0.20 1.53 -0.63", "Hf 0.26 -1.47 2.01", "Hf -2.54 1.39 2.02", "Hf 2.57 -1.40 -0.53", "Hf 0.14 -1.41 -3.19", "O -1.42 2.63 0.69", "O 1.42 -2.60 -1.84"]}, "Bader_charges_and_volumes_in_HSE06": "F -0.83 e and 11.1 Å³; F -0.82 e and 11.1 Å³; the perfect host's Hf +2.78 e and 9.7 Å³; the perfect host's O -1.39 e and 11.9 Å³", "elastic_dipole_eV": {"HSE06": [5.1, -0.5, 1.9, -0.1, -0.1, -4.9], "DD-r²SCAN": [4.4, -1.3, 1.4, -0.1, -0.1, -4.8], "r²SCAN": [4.5, -0.8, 1.5, -0.1, -0.1, -4.6]}, "relaxation_volume_Å3": {"HSE06": 1.7, "DD-r²SCAN": 1.1, "r²SCAN": 1.4}, "relaxation_volume_with_the_Fermi_level_at_the_conduction_band_Å3": {"HSE06": 4.5, "DD-r²SCAN": 4.7, "r²SCAN": 4.9}, "slopes_of_the_formation_energy": {"meV_per_%_of_biaxial_strain": {"(0 0 1)": {"HSE06": -35, "DD-r²SCAN": -23, "r²SCAN": -28}}, "meV_per_%_of_strain_under_uniaxial_stress": {"[1 0 0]": {"HSE06": -50, "DD-r²SCAN": -45, "r²SCAN": -45}}}}, {"charge": 0, "net_spin_μB": 0, "structure_in_HSE06": {"point_group_within_0.1_Å": "1", "in_words": "One F lies between the sites, with 2 Hf at 2.18 to 2.20 Å, 1 F at 2.26 Å, 1 Hf at 2.39 Å and 4 O at 2.40 to 2.53 Å. One F lies between the sites, with 1 Hf at 2.10 Å, 1 F at 2.26 Å, 2 Hf at 2.27 to 2.35 Å and 2 O at 2.35 to 2.45 Å. A site of O, which in the perfect crystal has 3 neighbours at a mean 2.10 Å, is empty, with 1 Hf at 2.12 Å and 2 Hf at 2.28 Å from its middle. A site of O, which in the perfect crystal has 4 neighbours at a mean 2.18 Å, is empty, with 3 Hf at 2.00 to 2.19 Å and 1 Hf at 2.39 Å from its middle.", "nearest_atoms_Å": ["F 0.37 1.19 1.06", "F 0.09 -0.15 -0.74", "Hf -1.86 -0.89 -1.63", "Hf 1.08 -0.87 0.97", "Hf -1.65 -3.20 0.78", "Hf 0.62 -3.23 -1.64", "Hf -1.72 1.87 0.96", "Hf 0.69 1.85 -1.84", "O -0.59 2.98 -0.45", "O -1.08 0.85 -2.52", "Hf 0.62 1.81 3.35", "O 1.54 0.05 2.84", "O -1.21 0.90 2.84", "O 1.65 0.23 -2.58", "O -0.46 3.27 2.12"]}, "Bader_charges_and_volumes_in_HSE06": "F -0.81 e and 9.7 Å³; F -0.84 e and 10.1 Å³", "elastic_dipole_eV": {"HSE06": [1.4, 1.3, 6.6, -0.6, -1.7, -1.8], "DD-r²SCAN": [1.4, 1.1, 6.6, -0.5, -1.8, -1.8], "r²SCAN": [1.2, 1.2, 6.3, -0.6, -1.8, -1.7]}, "relaxation_volume_Å3": {"HSE06": 2.3, "DD-r²SCAN": 2.2, "r²SCAN": 2.1}, "slopes_of_the_formation_energy": {"meV_per_%_of_biaxial_strain": {"(0 0 1)": {"HSE06": 11, "DD-r²SCAN": 15, "r²SCAN": 14}}, "meV_per_%_of_strain_under_uniaxial_stress": {"[1 0 0]": {"HSE06": 1, "DD-r²SCAN": 2, "r²SCAN": 3}}}}], "levels": [{"transition": "(+2/0)", "above_the_valence_band_eV": {"HSE06": 5.21, "DD-r²SCAN": 5.67, "r²SCAN": 4.4}, "growth_of_its_distance_from_the_valence_band_meV_per_GPa": {"HSE06": 2, "DD-r²SCAN": 3, "r²SCAN": 2}, "growth_of_its_distance_from_the_conduction_band_meV_per_GPa": {"HSE06": 7, "DD-r²SCAN": 8, "r²SCAN": 9}}], "agreement_of_the_methods": "Each of the defect's volumes and slopes has 3 methods. Of the 7 that aren't close to zero, they agree on every sign, and their range is a median 19% of the largest size. They agree on the order of the charges' volumes.", "series_in_HSE06": {"hydrostatic_pressure": {"volume_change_%": [-1.5, 0.0, 1.5], "pressure_GPa": [3.48, 0.0, -3.15], "band_gap_eV": [6.121, 6.085, 6.062], "charge_+2": {"change_in_formation_energy_meV": [29, 0, -41], "the_same_at_the_conduction_band_meV": [100, 0, -88], "mean_distance_from_F_to_its_3_nearest_Hf_Å": [2.231, 2.242, 2.255]}, "charge_0": {"change_in_formation_energy_meV": [46, 0, -48], "mean_distance_from_F_to_its_3_nearest_Hf_Å": [2.245, 2.256, 2.268], "mean_distance_from_F_to_its_2_nearest_Hf_Å": [2.175, 2.184, 2.193]}, "(+2/0)_above_the_valence_band_eV": [5.218, 5.21, 5.206]}, "biaxial_strain_on_(0 0 1)": {"strain_%": [-2.0, -1.0, 0.0, 1.0, 2.0], "stress_GPa": [-10.51, -5.04, 0.0, 4.52, 8.34], "volume_change_per_unit_strain": 1.42, "band_gap_eV": [6.093, 6.098, 6.085, 6.081, 6.102], "rise_of_the_valence_top_beyond_its_mean_slope_meV": [17, -2, 0, -3, -18], "charge_+2": {"change_in_formation_energy_meV": [99, 29, 0, -39, -100], "the_same_at_the_conduction_band_meV": [114, 54, 0, -48, -66], "mean_distance_from_F_to_its_3_nearest_Hf_Å": [2.22, 2.231, 2.242, 2.255, 2.267]}, "charge_0": {"change_in_formation_energy_meV": [-82, -26, 0, -3, -98], "mean_distance_from_F_to_its_3_nearest_Hf_Å": [2.23, 2.242, 2.256, 2.276, 2.517], "mean_distance_from_F_to_its_2_nearest_Hf_Å": [2.186, 2.187, 2.184, 2.173, 2.116]}, "(+2/0)_above_the_valence_band_eV": [5.12, 5.183, 5.21, 5.228, 5.211]}, "uniaxial_stress_along_[1 0 0]": {"strain_%": [-1.0, 0.0, 1.0], "stress_GPa": [-3.36, 0.0, 3.11], "volume_change_per_unit_strain": 0.54, "band_gap_eV": [6.071, 6.085, 6.102], "charge_+2": {"change_in_formation_energy_meV": [49, 0, -49], "the_same_at_the_conduction_band_meV": [20, 0, -16], "mean_distance_from_F_to_its_3_nearest_Hf_Å": [2.237, 2.242, 2.247]}, "charge_0": {"change_in_formation_energy_meV": [-6, 0, -3], "mean_distance_from_F_to_its_3_nearest_Hf_Å": [2.256, 2.256, 2.257], "mean_distance_from_F_to_its_2_nearest_Hf_Å": [2.174, 2.184, 2.195]}, "(+2/0)_above_the_valence_band_eV": [5.183, 5.21, 5.233]}}, "run_times": ["HSE06 relaxation and search for lower states of the perfect supercell, in the DFT code (144 atoms): 43 s on one H200.", "HSE06 relaxation and search for lower states, in the DFT code, 3 runs (144 atoms): 42 to 53 s each on one H200.", "HSE06 relaxations and searches for lower states under strain of the perfect supercell, in the DFT code, 3 runs (144 atoms): 71 to 142 s each on one H200.", "HSE06 relaxations and searches for lower states under strain, in the DFT code, 2 runs (144 atoms): 268 to 309 s each on one H200.", "DD-r²SCAN relaxation and search for lower states of the perfect supercell, in the DFT code (144 atoms): 57 s on one H100.", "DD-r²SCAN relaxation and search for lower states, in the DFT code, 2 runs (144 atoms): 53 to 63 s each on one H200.", "r²SCAN relaxation and search for lower states of the perfect supercell, in the DFT code (144 atoms): 171 s on 16 vCPUs (AMD EPYC).", "r²SCAN relaxation and search for lower states, in the DFT code, 2 runs (144 atoms): 168 to 374 s each on 16 vCPUs (AMD EPYC)."]}